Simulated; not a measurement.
{"material": "P6₃/mmc Pt₂Si₃(10-10) on Fm-3m AgBr(100)", "family": "metals on semiconductors and insulators", "design": {"substrate": "AgBr", "film": "Pt2Si3", "fit": 1}, "method": "One abrupt interface between two stoichiometric slabs in vacuum, at 0 K, with the film strained to the substrate. Indices are on the axes of each space group's standard setting. Each crystal was relaxed beforehand in r²SCAN+rVV10 in VASP. The learned potential PET-MAD ranked its faces and endings, and with D3 chose the arrangement, and but for magnetic metals and some other magnets set the film's thinning and inner displacements and each slab's far face, which DFT holds as they are. r²SCAN+rVV10 in our DFT code (PAW, 480 eV, dipole correction) relaxed up to 6 Å on each side of the interface, and the same atoms of each slab alone, for up to three pairs of endings. The values are those of the pair with the highest work of separation less the cost of its two cuts, which is the potential's less what the bare slabs gain in DFT. Band edges are those of the unstrained bulk crystals in HSE06, plus any spin–orbit shift from r²SCAN in VASP, lined up by the atoms' potentials in each slab's middle, and followed to the interface along any field there.", "check_against_measurements": {"summary": "The barriers were compared with published measurements on 249 pairs, whatever face was measured and with a pair's two barriers related by its measured gap, and were 0.45 eV off for electrons and 0.53 for holes (root mean square), with the largest misses on wide gaps. Their differences between two substrates under one metal beat predicting none, though for electrons only narrowly without the gaps of over 5 eV, but those between two metals on one substrate didn't: they were 0.44 eV off against 0.38, though 70% of those measured at 0.2 eV or more had the right sign. The works were compared with those of 62 pairs, mostly from liquid drops on ceramics or glass and then raised by 28% (the median by which the solid metals' calculated surface energies exceed their liquids' measured surface tensions), and were 0.76 J/m² too high on average, most of all on nitrides, SiC and diamond, and their differences were worse than predicting none (1.04 against 0.54 J/m²). The dipole is unchecked. Where two metals' barriers were calculated to differ by 0.65 eV or more, the measured difference was typically a third of that, so a ranking of metals is the calculation's, and may not hold in real contacts. The 25 electron barriers that were calculated at 0.6 eV or less, with 1.5 eV or more for holes, were 0.5 eV too low on average. About a fifth of the library was added after this comparison: most of its magnets, ordered alloys and semimetals, every crystal of over 24 atoms, and those with Pr, Nd or a noble gas. Eleven electron barriers with those metals, seven of them Cr's, were then 0.77 eV off, or 0.43 without Cr on BN, which was 2.2 eV too low. Three more were stopped unfinished.", "properties": {"electron barrier": {"bar": "missed, with an error in a change of substrate of 0.63 eV, against a bar of 0.40 and 1.31 for predicting no change", "least_change_taken_as_resolved": "0.65 eV"}, "hole barrier": {"bar": "missed, with an error in a change of substrate of 0.80 eV, against a bar of 0.40 and 1.71 for predicting no change", "least_change_taken_as_resolved": "0.8 eV"}}, "failed": {"a barrier's change between two metals on one substrate": "an error of 0.44 eV, against a bar of 0.40 and 0.38 for predicting no change", "work of separation": "an error in a change of 1.04 J/m², against a bar of 0.45 and 0.54 for predicting no change"}}, "known_limit": "Against measurements of liquid metals on crystals with a gap, this method's works of separation did worse than predicting no change. They are those of ideal, clean faces, and can be many times the measured ones, above all on diamond, SiC and nitrides. Our DFT code often warns that a k-mesh, which is shifted off Γ, lacks the crystal's symmetry. For 107 bulk crystals with that warning, the HSE06 gaps were within 0.1 eV of VASP's. Its effect on the slabs is untested.", "warnings": ["Nothing tests how far the two crystals would react in time, or whether this interface could be grown. Other faces, endings or oxygen contents can give very different values."], "caution": "Some of these results are doubtful; see the notes after them.", "substrate": {"formula": "AgBr", "space_group": "Fm-3m", "lattice_lengths_A": [5.74, 5.74, 5.74], "face": "(100)", "cells_in_the_ending": 1, "outer_planes_before_relaxing": "AgBr, AgBr at 2.9 Å", "on_the_relaxed_bare_face": "each element's outermost atom lies at a depth of 0.0 Å for Br and 0.4 Å for Ag", "hse06_gap_eV": 1.94, "r2scan_rvv10_gap_without_spin_orbit_coupling_eV": 1.24, "spin_orbit_coupling_included": true, "bare_ionisation_energy_eV": 6.14, "bare_electron_affinity_eV": 4.2}, "film": {"formula": "Pt2Si3", "space_group": "P6_3/mmc", "lattice_lengths_A": [3.903, 3.903, 12.003], "face": "(10-10)", "cells_in_the_ending": 1, "outer_planes_before_relaxing": "Si, Pt₂Si₂ at 1.1 Å, Pt₂Si₂ at 2.3 Å (the cut goes through a plane of Si₂, and leaves it partly filled, with Si)", "on_the_relaxed_bare_face": "each element's outermost atom lies at a depth of 0.0 Å for Si and 0.8 Å for Pt", "note": "The lattice lengths are the unstrained crystal's, and the bare levels the strained film's.", "bare_work_function_eV": 5.03}, "fit": "1 cell of Pt₂Si₃(10-10) on 3 of AgBr(100), with [1-210] along [011], in 49.4 Å² and 88 atoms; the film is strained by +4.0% and +1.4% in the plane and −3.0% along its normal", "values": {"electron_barrier_eV": 1.36, "hole_barrier_eV": 0.59, "work_of_separation_J_per_m2": 1.1, "shortest_distance_across_A": 2.32, "interface_dipole_eV": -0.52}, "standard_errors": {}, "definitions": {"electron_barrier_eV": "The substrate's conduction edge less the Fermi level.", "hole_barrier_eV": "The Fermi level less the substrate's valence edge.", "work_of_separation_J_per_m2": "The energy to part the interface into two relaxed slabs, with the film still strained.", "shortest_distance_across_A": "The shortest distance between an atom of the substrate and one of the film.", "interface_dipole_eV": "How far joining raises the film's levels against the substrate's, from where a common vacuum level puts them."}, "search": ["the learned potential PET-MAD, with D3's dispersion, relaxed 32 placings, and has a work of separation of 1.06 J/m² for this one", "AgBr ends, before relaxing and in one cell of its face, in AgBr, AgBr at 2.9 Å", "Pt₂Si₃ ends, before relaxing and in one cell of its face, in Si, Pt₂Si₂ at 1.1 Å, Pt₂Si₂ at 2.3 Å (the cut goes through a plane of Si₂, and leaves it partly filled, with Si)"], "other_endings": [], "bonding": "shortest distance across 2.32 Å (Si–Br, the film's atom first); contacts within 1.17 times their covalent radii and 0.7 Å of both atoms' shortest: Si–Br 2.0 per nm² at 2.32 Å, Si–Ag 4.0 per nm² at 2.54 Å, Pt–Ag 8.1 per nm² at 2.78–2.80 Å", "structure": {"cell_A": [[4.059, 0.0, 0.0], [0.0, 12.176, 0.0], [0.0, 0.0, 48.0]], "symbols": "Ag Br Ag Br Ag Br Ag Br Ag Br Ag Br Ag Br Ag Br Ag Br Ag Br Ag Br Ag Br Ag Br Ag Br Ag Br Ag Br Ag Br Ag Br Ag Br Ag Br Ag Br Ag Br Ag Br Ag Br Si Pt Pt Si Si Pt Pt Si Si Si Si Pt Pt Si Si Pt Pt Si Si Si Si Pt Pt Si Si Pt Pt Si Si Si Si Pt Pt Si Si Pt Pt Si Si Si", "substrate_atoms": 48, "positions_from_the_learned_potential_A": [[2.03, 2.05, 6.9], [4.05, 0.02, 6.6], [0.01, 0.01, 9.46], [2.04, 2.04, 9.67], [2.03, 2.03, 12.49], [0.0, 0.0, 12.49], [0.0, 0.0, 15.36], [2.03, 2.03, 15.36], [2.03, 2.03, 18.23], [0.0, 0.0, 18.23], [0.0, 0.0, 21.1], [2.03, 2.03, 21.1], [2.02, 2.04, 23.94], [0.01, 0.01, 23.88], [2.09, 12.13, 28.61], [2.11, 1.93, 26.7], [2.03, 6.1, 6.9], [4.05, 4.08, 6.6], [0.01, 4.07, 9.46], [2.04, 6.1, 9.67], [2.03, 6.09, 12.49], [0.0, 4.06, 12.49], [0.0, 4.06, 15.36], [2.03, 6.09, 15.36], [2.03, 6.09, 18.23], [0.0, 4.06, 18.23], [0.0, 4.06, 21.1], [2.03, 6.09, 21.1], [2.04, 6.1, 23.96], [4.06, 4.12, 24.04], [0.09, 3.42, 27.69], [1.9, 6.07, 26.96], [2.03, 10.16, 6.9], [4.05, 8.13, 6.6], [0.01, 8.13, 9.46], [2.04, 10.16, 9.67], [2.03, 10.15, 12.49], [0.0, 8.12, 12.49], [4.06, 8.12, 15.36], [2.03, 10.15, 15.36], [2.03, 10.15, 18.23], [4.06, 8.12, 18.23], [0.0, 8.12, 21.1], [2.03, 10.15, 21.1], [2.03, 10.18, 23.93], [0.01, 8.07, 24.03], [0.1, 8.7, 27.7], [2.12, 10.18, 26.68], [1.98, 12.16, 41.4], [4.01, 10.78, 40.72], [4.01, 1.34, 40.72], [4.01, 3.78, 40.76], [4.01, 8.35, 40.76], [1.98, 7.45, 39.79], [1.99, 4.68, 39.78], [1.98, 2.26, 39.77], [1.98, 9.87, 39.77], [4.01, 12.14, 38.5], [4.01, 6.07, 38.88], [1.99, 10.77, 37.52], [1.98, 1.35, 37.52], [1.99, 3.81, 37.56], [1.98, 8.31, 37.56], [4.01, 7.44, 36.55], [4.02, 4.68, 36.54], [4.01, 2.23, 36.53], [4.01, 9.88, 36.53], [1.98, 12.14, 35.32], [1.98, 6.06, 35.5], [3.92, 10.77, 34.27], [0.05, 1.33, 34.27], [0.05, 3.76, 34.3], [3.92, 8.34, 34.31], [1.88, 7.44, 33.32], [2.09, 4.67, 33.32], [2.07, 2.2, 33.25], [1.89, 9.9, 33.26], [4.02, 12.16, 31.99], [4.01, 6.06, 32.33], [1.97, 10.77, 31.02], [2.01, 1.35, 31.0], [2.0, 3.76, 31.06], [1.97, 8.36, 31.07], [3.99, 7.43, 30.16], [4.03, 4.69, 30.16], [4.04, 2.28, 30.02], [4.0, 9.84, 30.03], [1.99, 6.06, 29.33]], "relaxed_positions_A": [[2.03, 2.05, 6.9], [4.05, 0.02, 6.6], [0.01, 0.01, 9.46], [2.04, 2.04, 9.67], [2.03, 2.03, 12.49], [0.0, 0.0, 12.49], [0.0, 0.0, 15.36], [2.03, 2.03, 15.36], [2.03, 2.03, 18.23], [0.0, 0.0, 18.23], [0.0, 0.0, 21.1], [2.03, 2.03, 21.1], [2.04, 2.02, 23.89], [0.01, -0.01, 23.89], [2.05, 12.15, 28.6], [2.1, 1.92, 26.67], [2.03, 6.1, 6.9], [4.05, 4.08, 6.6], [0.01, 4.07, 9.46], [2.04, 6.1, 9.67], [2.03, 6.09, 12.49], [0.0, 4.06, 12.49], [0.0, 4.06, 15.36], [2.03, 6.09, 15.36], [2.03, 6.09, 18.23], [0.0, 4.06, 18.23], [0.0, 4.06, 21.1], [2.03, 6.09, 21.1], [2.04, 6.08, 23.92], [4.08, 4.11, 24.09], [0.08, 3.38, 27.68], [1.92, 6.06, 26.98], [2.03, 10.16, 6.9], [4.05, 8.13, 6.6], [0.01, 8.13, 9.46], [2.04, 10.16, 9.67], [2.03, 10.15, 12.49], [0.0, 8.12, 12.49], [4.06, 8.12, 15.36], [2.03, 10.15, 15.36], [2.03, 10.15, 18.23], [4.06, 8.12, 18.23], [0.0, 8.12, 21.1], [2.03, 10.15, 21.1], [2.04, 10.15, 23.89], [0.0, 8.05, 24.09], [0.04, 8.75, 27.69], [2.05, 10.21, 26.67], [1.99, 12.16, 41.39], [4.02, 10.79, 40.71], [4.01, 1.35, 40.71], [4.02, 3.78, 40.75], [4.02, 8.35, 40.76], [1.99, 7.45, 39.79], [1.99, 4.68, 39.78], [1.99, 2.26, 39.77], [1.99, 9.88, 39.77], [4.02, 12.15, 38.5], [4.02, 6.07, 38.87], [1.99, 10.77, 37.51], [1.98, 1.35, 37.51], [1.99, 3.81, 37.55], [1.98, 8.31, 37.55], [4.01, 7.44, 36.54], [4.02, 4.68, 36.54], [4.01, 2.24, 36.52], [4.02, 9.88, 36.52], [1.99, 12.15, 35.31], [1.99, 6.06, 35.5], [3.88, 10.78, 34.26], [0.1, 1.34, 34.26], [0.13, 3.78, 34.28], [3.85, 8.34, 34.28], [1.78, 7.42, 33.32], [2.2, 4.69, 33.32], [2.11, 2.22, 33.24], [1.86, 9.9, 33.25], [4.03, 12.16, 31.95], [4.01, 6.07, 32.27], [1.93, 10.78, 31.02], [2.06, 1.35, 31.01], [2.09, 3.76, 31.07], [1.9, 8.36, 31.07], [3.91, 7.43, 30.15], [4.14, 4.7, 30.15], [4.09, 2.27, 29.97], [3.96, 9.85, 29.97], [1.99, 6.06, 29.3]], "largest_force_eV_per_A": 0.021}, "notes_on_the_results": {"warnings": ["The joined cell has rearranged, moving an atom of Ag in AgBr by 2.7 Å, and another search could end elsewhere.", "The crystals have begun to react or mix, and the values include that. These atoms have lost at least half of their shortest bonds to their own crystal, and are bonded to the other: 1 Ag of AgBr (from Br to Pt)."]}, "run_times": ["structure search with the learned potential PET-MAD and D3 (88 atoms): 239 s on 16 vCPUs (AMD EPYC).", "r²SCAN+rVV10 potentials and edges of a bulk crystal in our DFT code (2 atoms): 5 s on 16 vCPUs (AMD EPYC).", "HSE06 band edges of a bulk crystal in our DFT code (2 atoms): 5 s on 16 vCPUs (AMD EPYC).", "r²SCAN+rVV10 relaxation of a slab in our DFT code, 3 runs (40 to 88 atoms): 61 to 199 s each on 16 vCPUs (Intel Xeon).", "r²SCAN+rVV10 single point of a slab in our DFT code, 3 runs (40 to 88 atoms): 81 to 241 s each on 16 vCPUs (Intel Xeon)."]}